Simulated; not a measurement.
{"property": "ideal compressive strength", "host": "Ga2O3", "host_structure": "β-gallia-type", "load": "compression along [0 0 1]", "series": ["Ideal strengths of β-gallia-type Ga2O3", "The ideal strength of β-gallia-type crystals in compression along [0 0 1]"], "definition": "The crystal is shortened along [0 0 1], which is z, with its atoms and the other five stresses relaxed. The stress and strain along z count as positive in compression. The x axis is along [0 1 0]. The ideal strength is the first peak of the true stress against the engineering strain, along a path that keeps the cell's periodicity and the symmetry that the load leaves. It is an upper bound for a crystal with no defects, and real ones usually fail far below it.", "method": "r²SCAN, PBEsol and RPBE each relaxed the crystal and followed its own path, in VASP 6.6.1 (a patched build), in a cell of 10 atoms with 192 k-points and Gaussian smearing of 0.07 eV. All values are from plane waves to 600 eV and the PAW datasets Ga_h and O_GW_new. Stresses were corrected for the basis's Pulay stress. An optimiser of ours relaxed whatever the load's symmetry leaves free, until what was left should change the stress by about 1% or 0.02 GPa, though a point, even the peak, can be some 6% high where the crystal is about to give way. The highest point was then nudged, within that symmetry, and relaxed again more tightly. A fall of under 2% or 0.03 GPa isn't counted as a peak. The peak is the highest calculated point, so its strain can be off by half a step, and its stress can be about 2% low. HSE06 is a single point at r²SCAN's peak, on 35 k-points. Its stress is the slope of its energy along that path, with r²SCAN's change to the finer mesh added, so it only estimates its own peak. The runs had no spin, and at the highest stress a start from parallel moments found no lower state. r²SCAN's path was tested near its highest stress, and further back if it was unstable there. The test took the phonons by finite displacements (Phonopy), at the 3 wavevectors of a supercell of 30 atoms with 27 k-points, and long waves in every direction from the elastic constants under that stress. It misses instabilities at other wavevectors, and any that has healed by that strain. Wavevectors are in the conventional cell's reciprocal vectors. A long wave's stiffness isn't given where a phonon at Γ is imaginary. Gaps are those on the k-mesh. There is no spin–orbit coupling, zero-point motion or temperature.", "known_errors": "Values of this sort haven't been checked against measurements. In a sample of cases, a finer k-mesh with less smearing moved most peaks by under 1%, but several metals' by up to 7%. Where a curve pauses, the mesh can also decide whether that pause counts as the first peak, and so change the value severalfold. Single points in a second code, our DFT code, on the same structures gave most peak stresses within 2%, and all over 1 GPa within 6%. Where PBEsol's peak was estimated in the same way as HSE06's, as a test, it missed that functional's own by 1% at the median, but by over 10% in a few cases. ", "peak_stress_GPa": {"r2SCAN": 93.7, "PBEsol": 103.1, "RPBE": 74.2, "HSE06": 94.5}, "agreement": "The methods span 28.9 GPa, or 32% of their mean size.", "strain_at_the_peak_percent": {"r2SCAN": 24.5, "PBEsol": 29.0, "RPBE": 24.0}, "how_the_path_ends": {"r2SCAN and PBEsol": "The stress passes through a smooth peak.", "RPBE": "The stress falls steeply or the crystal gives way between the peak and a strain of 24.5%."}, "earlier_instability": "In r²SCAN the path becomes unstable at about 10.8% strain and 27.9 GPa, which is 30% of its highest stress, by a long elastic wave that runs along about (0, 0.1, 1) in x, y and z and moves the atoms along (1, 0, 0). Beyond that the crystal would leave this path. It may fail there, or turn into a less symmetric form that carries more, which wasn't followed.", "peak_stress_over_modulus_under_this_load_r2SCAN": 0.373, "unstrained_crystal": {"space_group": "C2/m (12)", "conventional_cell_to_which_the_indices_refer": {"r2SCAN": {"a_ang": 12.273, "b_ang": 3.045, "c_ang": 5.818, "beta": 103.79}, "PBEsol": {"a_ang": 12.291, "b_ang": 3.052, "c_ang": 5.816, "beta": 103.7}, "RPBE": {"a_ang": 12.606, "b_ang": 3.111, "c_ang": 5.931, "beta": 103.67}}, "modulus_under_this_load_from_the_elastic_constants_r2SCAN_GPa": 251, "the_same_from_a_parabola_through_the_path's_first_three_points_r2SCAN_GPa": 231, "structure_r2SCAN": {"cell_ang": [[-1.522, -5.96, -1.463], [1.522, -5.96, -1.463], [0.0, 0.0, 5.818]], "atoms_ang": ["Ga 0.000 -1.081 4.360", "Ga 0.000 -10.839 -1.468", "Ga 0.000 -4.069 2.989", "Ga 0.000 -7.850 -0.097", "O 0.000 -1.961 0.155", "O 0.000 -9.958 2.738", "O 0.000 -2.065 2.770", "O 0.000 -9.854 0.123", "O 0.000 -5.914 0.038", "O 0.000 -6.006 2.854"]}}, "path_r2SCAN": {"columns": ["strain_percent", "stress_GPa", "energy_meV_per_atom", "volume_change_percent", "strain_along_x_percent", "strain_along_y_percent", "the_Ga–O_bond_that_stretches_most_ang", "gap_eV"], "rows": ["0.0 | 0.01 | 0.0 | 0.0 | 0.0 | 0.0 | 1.941 | 2.96", "0.8 | 1.88 | 0.5 | -0.3 | 0.0 | 0.5 | 1.946 | 2.97", "2.0 | 4.76 | 3.2 | -0.7 | -0.1 | 1.4 | 1.953 | 2.95", "4.0 | 9.62 | 12.9 | -1.6 | -0.1 | 2.6 | 1.965 | 2.91", "6.0 | 14.6 | 29.5 | -2.6 | -0.2 | 3.8 | 1.98 | 2.82", "8.0 | 20.0 | 53.3 | -3.6 | -0.2 | 5.0 | 1.997 | 2.7", "10.0 | 25.3 | 84.9 | -4.7 | -0.3 | 6.3 | 2.016 | 2.53", "12.0 | 31.6 | 124.9 | -5.9 | -0.4 | 7.4 | 2.035 | 2.34", "14.0 | 38.7 | 174.8 | -7.2 | -0.5 | 8.5 | 2.06 | 2.09", "16.0 | 46.5 | 235.9 | -8.4 | -0.6 | 9.6 | 2.088 | 1.81", "18.0 | 55.9 | 309.9 | -9.8 | -0.6 | 10.7 | 2.12 | 1.49", "20.0 | 66.5 | 399.0 | -11.2 | -0.7 | 11.9 | 2.153 | 1.15", "22.0 | 78.7 | 505.7 | -12.5 | -0.8 | 13.1 | 2.188 | 0.79", "24.0 | 91.8 | 632.2 | -13.9 | -0.8 | 14.3 | 2.225 | 0.37", "24.2 | 93.7 | 649.6 | -14.1 | -0.9 | 14.5 | 2.23 | 0.32", "24.5 | 93.7 | 666.9 | -13.6 | -0.8 | 15.3 | 2.213 | 0.25", "25.0 | 93.2 | 702.2 | -13.2 | -0.9 | 16.7 | 2.202 | 0.14", "25.5 | 88.1 | 736.9 | -12.2 | -1.2 | 19.2 | 2.237 | 0.0", "26.0 | 77.1 | 769.2 | -10.4 | -1.8 | 23.3 | 2.315 | 0.0"]}, "tests_of_stability_r2SCAN": {"columns": ["strain_percent", "lowest_phonon", "stiffness_of_the_softest_long_wave_GPa"], "rows": ["10.0 | 2.11 THz at Γ | 8.6", "12.0 | 1.45 THz at Γ | -13.0", "14.0 | 1.09i THz at Γ | –", "16.0 | 2.31i THz at Γ | –", "24.0 | 6.63i THz at Γ | –"]}, "path_PBEsol_strain_percent_and_stress_GPa": "0.0 -0.01; 0.8 1.71; 2.0 4.38; 4.0 8.79; 6.0 13.4; 8.0 18.1; 10.0 23.3; 12.0 29.0; 14.0 35.4; 16.0 42.7; 18.0 51.1; 20.0 61.0; 22.0 72.2; 24.0 84.8; 26.0 98.2; 27.0 101.5; 28.0 101.5; 28.5 101.7; 29.0 103.1; 29.5 101.2; 30.0 92.1", "path_RPBE_strain_percent_and_stress_GPa": "0.0 0.0; 0.8 1.66; 2.0 4.17; 4.0 8.58; 6.0 13.0; 8.0 17.7; 10.0 22.6; 12.0 27.7; 14.0 33.7; 16.0 40.2; 18.0 47.9; 20.0 56.5; 22.0 65.8; 23.0 70.9; 24.0 74.2", "at_the_highest_stress_r2SCAN": {"space_group": "C2/m (12)", "stresses_xx_yy_zz_yz_xz_xy_GPa_tension_positive": [0.22, 0.04, -93.7, 0.03, 0.0, 0.0], "bonds_in_the_cell_with_their_lengths_unstrained_and_here_ang": ["2 Ga–O: 1.94 to 2.21", "4 Ga–O: 1.84 to 1.89", "2 Ga–O: 1.87 to 1.89", "2 Ga–O: 2.02 to 1.99", "2 Ga–O: 1.84 to 1.80", "4 Ga–O: 1.95 to 1.84", "4 Ga–O: 2.08 to 1.94"], "structure": {"cell_ang": [[-1.51, -6.873, -0.524], [1.51, -6.873, -0.524], [0.0, 0.0, 4.392]], "atoms_ang": ["Ga 0.000 -0.837 3.243", "Ga 0.000 -12.910 0.102", "Ga 0.000 -4.357 2.830", "Ga 0.000 -9.389 0.514", "O 0.000 -2.202 0.027", "O 0.000 -11.544 3.318", "O 0.000 -2.451 2.253", "O 0.000 -11.295 1.092", "O 0.000 -7.177 0.582", "O 0.000 -6.569 2.763"]}}, "gaps_there_on_HSE06's_mesh_eV": {"HSE06": 1.36, "r2SCAN": 0.25}, "run_times": ["r²SCAN relaxation of the crystal, in VASP (10 atoms): 668 s on 32 vCPUs (AMD EPYC).", "r²SCAN relaxations along the path, in VASP, 9 runs (10 atoms): 115 to 1,698 s each on 32 vCPUs (AMD EPYC, Intel Xeon).", "r²SCAN single point at the peak, and a trial of moments, in VASP (10 atoms): 370 s on 32 vCPUs (AMD EPYC).", "HSE06 single point at the peak, in VASP (10 atoms): 1,608 s on 32 vCPUs (AMD EPYC).", "r²SCAN single point at the peak, in VASP (10 atoms): 46 s on 32 vCPUs (AMD EPYC).", "r²SCAN phonons and stiffness of the unstrained crystal, in VASP (30 atoms): 4,075 s on 32 vCPUs (Intel Xeon).", "r²SCAN phonons and stiffness of the strained crystal, in VASP, 5 runs (30 atoms): 3,893 to 5,531 s each on 32 vCPUs (AMD EPYC, Intel Xeon).", "PBEsol relaxation of the crystal, in VASP (10 atoms): 133 s on 32 vCPUs (AMD EPYC).", "PBEsol relaxations along the path, in VASP, 3 runs (10 atoms): 33 to 1,222 s each on 32 vCPUs (AMD EPYC, Intel Xeon).", "RPBE relaxation of the crystal, in VASP (10 atoms): 232 s on 32 vCPUs (AMD EPYC).", "RPBE relaxations along the path, in VASP, 2 runs (10 atoms): 1,151 to 1,960 s each on 32 vCPUs (AMD EPYC)."]}